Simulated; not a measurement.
{"material": "I4/mcm BaTe₂(101) on I4₁/a BaWO₄(001)", "family": "junctions of semiconductors and insulators", "design": {"substrate": "BaWO4", "film": "BaTe2", "fit": 1}, "method": "One abrupt interface between two stoichiometric slabs in vacuum, at 0 K, with the film strained to the substrate. Indices are on the axes of each space group's standard setting. Each crystal was relaxed beforehand in r²SCAN+rVV10 in VASP. The learned potential PET-MAD ranked its faces and endings, and with D3 chose the arrangement, and but for magnetic metals and some other magnets set the film's thinning and inner displacements and each slab's far face, which DFT holds as they are. r²SCAN+rVV10 in our DFT code (PAW, 480 eV, dipole correction) relaxed up to 6 Å on each side of the interface, and the same atoms of each slab alone, for up to three pairs of endings. The values are those of the pair with the highest work of separation less the cost of its two cuts, which is the potential's less what the bare slabs gain in DFT. A further search with PET-MAD and D3 then tried the film's other turns and mirror images, with the endings that had ranked first. The best placing of each was relaxed in the same way. They're ranked against single points of the first search's leading pair on that build. Another orientation is ranked by its joined cell's energy, as far as that holds with and without the change in the bare film's. A lead of under 0.05 J/m² counts as a tie, or under 0.2 where a cell has rearranged. Band edges are those of the unstrained bulk crystals in HSE06, plus any spin–orbit shift, lined up by the atoms' potentials in each slab's middle, and followed to the interface along any field there. The spin–orbit shifts of BaWO₄ and BaTe₂ are from r²SCAN in VASP. A bare slab's levels follow its field only until a band edge reaches the Fermi level, but the dipole follows it all the way, as the joined cell's levels do.", "check_against_measurements": {"summary": "The valence offsets were compared with published measurements on 103 pairs, whatever face was measured, and the conduction offsets on 40, many of them derived from measured gaps. They were 0.91 and 0.93 eV off (root mean square). Half of the valence offsets were within 0.38 eV, but 19 missed by over 1 eV, and the worst by 3.9 eV. Sorted afterwards, those with a face that is said to be made neutral by a partly filled plane, or with a warning of a field, did no better than predicting no change, and those with a gap of over 6 eV were about 1.2 eV off. The work and the dipole are unchecked. About a fifth of the library was added after this comparison: most of its magnets, ordered alloys and semimetals, every crystal of over 24 atoms, and those with Pr, Nd or a noble gas.", "properties": {"valence offset": {"bar": "missed, with a mean error in a change of 0.92 eV, against a bar of 0.35 and 1.76 for predicting no change", "least_change_taken_as_resolved": "0.95 eV"}, "conduction offset": {"bar": "missed, with a mean error in a change of 0.70 eV, against a bar of 0.35 and 1.42 for predicting no change", "least_change_taken_as_resolved": "0.95 eV"}}}, "known_limit": "Our DFT code often warns that a k-mesh, which is shifted off Γ, lacks the crystal's symmetry. For 107 bulk crystals with that warning, the HSE06 gaps were within 0.1 eV of VASP's. Its effect on the slabs is untested.", "warnings": ["Nothing tests how far the two crystals would react in time, or whether this interface could be grown. Other faces, endings or oxygen contents can give very different values."], "caution": "Some of these results are doubtful; see the notes after them.", "substrate": {"formula": "BaWO4", "space_group": "I4_1/a", "lattice_lengths_A": [5.609, 5.609, 12.56], "face": "(001)", "cells_in_the_ending": 1, "outer_planes_before_relaxing": "O₂, BaW at 1.0 Å, O₂ at 2.0 Å", "on_the_relaxed_bare_face": "each element's outermost atom lies at a depth of 0.0 Å for O, 0.9 Å for Ba and 1.0 Å for W", "hse06_gap_eV": 6.22, "r2scan_rvv10_gap_without_spin_orbit_coupling_eV": 5.19, "spin_orbit_coupling_included": true, "bare_ionisation_energy_eV": 7.99, "bare_electron_affinity_eV": 1.78}, "film": {"formula": "BaTe2", "space_group": "I4/mcm", "lattice_lengths_A": [7.206, 7.206, 8.941], "face": "(101)", "cells_in_the_ending": 1, "outer_planes_before_relaxing": "Te, Ba at 0.6 Å, Te at 1.3 Å, Te at 2.8 Å", "on_the_relaxed_bare_face": "each element's outermost atom lies at a depth of 0.0 Å for Te and 0.6 Å for Ba", "note": "The lattice lengths are the unstrained crystal's, and the bare levels the strained film's.", "hse06_gap_eV": 1.06, "r2scan_rvv10_gap_without_spin_orbit_coupling_eV": 0.76, "spin_orbit_coupling_included": true, "bare_ionisation_energy_eV": null, "bare_electron_affinity_eV": null}, "fit": "3 cells of BaTe₂(101) on 4 of BaWO₄(001), with [10-1] along [010], in 125.8 Å² and 216 atoms; the film is strained by +3.8% and −2.3% in the plane and −0.9% along its normal", "values": {"valence_offset_eV": 3.95, "conduction_offset_eV": -1.21, "work_of_separation_J_per_m2": 0.6, "shortest_distance_across_A": 2.68, "interface_dipole_eV": 0.15, "alignment": "straddling (type I), with the lower conduction edge in BaTe₂ and the higher valence edge in BaTe₂"}, "standard_errors": {"valence_offset_eV": 0.06, "conduction_offset_eV": 0.06, "interface_dipole_eV": 0.06}, "definitions": {"valence_offset_eV": "The film's valence edge less the substrate's.", "conduction_offset_eV": "The film's conduction edge less the substrate's.", "work_of_separation_J_per_m2": "The energy to part the interface into two relaxed slabs, with the film still strained.", "shortest_distance_across_A": "The shortest distance between an atom of the substrate and one of the film.", "interface_dipole_eV": "How far joining raises the film's levels against the substrate's, from where a common vacuum level puts them.", "standard_errors": "Rough allowances for tied endings, a field in a slab, charge in r²SCAN's bands or a semimetal's gap on the k-mesh. They aren't statistical, and leave out the method's own error."}, "search": ["the learned potential PET-MAD, with D3's dispersion, relaxed 32 placings in its first search and 32 more in its further one, and has a work of separation of 0.63 J/m² for the reported placing", "BaWO₄ ends, before relaxing and in one cell of its face, in O₂, BaW at 1.0 Å, O₂ at 2.0 Å", "BaTe₂ ends, before relaxing and in one cell of its face, in Te, Ba at 0.6 Å, Te at 1.3 Å, Te at 2.8 Å"], "other_endings": ["in the same functional, on the earlier build, with the film's [10-1] along the substrate's [100], which ranks 0.09 J/m² behind: valence offset +4.21 eV, conduction offset −0.95 eV, dipole +0.36 eV and work of separation 0.51 J/m², with Ba–O nearest across (its joined cell's furthest atom, of Te, moved 1.18 Å; less sure, for a field in a slab, next to no gap in the joined cell and states deep in a bare slab's gap)"], "bonding": "shortest distance across 2.68 Å (Ba–O, the film's atom first); contacts within 1.17 times their covalent radii and 0.7 Å of both atoms' shortest: Ba–O 4.8 per nm² at 2.68–3.22 Å, Te–Ba 3.2 per nm² at 3.37–3.85 Å", "structure": {"cell_A": [[0.0, -11.218, 0.0], [11.218, 5.609, 0.0], [0.0, 0.0, 53.76]], "symbols": "O O Ba W O O O O Ba W O O O O Ba W O O O O Ba W O O O O Ba W O O O O Ba W O O O O Ba W O O O O Ba W O O O O Ba W O O O O Ba W O O O O Ba W O O O O Ba W O O O O Ba W O O O O Ba W O O O O Ba W O O O O Ba W O O O O Ba W O O O O Ba W O O O O Ba W O O O O Ba W O O O O Ba W O O O O Ba W O O O O Ba W O O O O Ba W O O Te Ba Te Te Ba Te Te Ba Te Te Ba Te Te Ba Te Te Ba Te Te Ba Te Te Ba Te Te Ba Te Te Ba Te Te Ba Te Te Ba Te Te Ba Te Te Ba Te Te Ba Te Te Ba Te Te Ba Te Te Ba Te Te Ba Te Te Ba Te Te Ba Te Te Ba Te Te Ba Te Te Ba Te", "substrate_atoms": 144, "positions_from_the_learned_potential_A": [[1.21, -2.01, 6.86], [4.38, -3.6, 6.86], [2.81, -5.61, 7.78], [11.21, 2.8, 7.87], [4.8, -1.5, 8.81], [0.81, -4.12, 8.8], [3.53, -4.1, 9.94], [2.08, -1.51, 9.93], [0.0, -5.61, 10.92], [2.81, -2.81, 10.92], [1.51, -3.52, 11.92], [4.1, -2.09, 11.92], [4.1, -4.89, 13.06], [1.51, -0.72, 13.06], [0.0, -2.8, 14.06], [2.8, -5.61, 14.06], [2.09, -4.31, 15.06], [3.52, -1.3, 15.06], [0.72, -1.3, 16.2], [4.89, -4.31, 16.2], [2.8, -2.8, 17.2], [0.0, -5.61, 17.2], [4.31, -0.72, 18.2], [1.3, -4.89, 18.2], [1.3, -2.09, 19.34], [4.31, -3.52, 19.34], [2.79, -5.64, 20.29], [0.0, -2.81, 20.33], [4.89, -1.53, 21.37], [0.73, -4.08, 21.37], [3.63, -4.11, 22.33], [2.02, -1.5, 22.45], [11.18, 0.02, 23.52], [2.87, -2.83, 23.3], [1.76, -3.62, 24.43], [4.11, -2.15, 24.39], [1.21, -7.62, 6.86], [4.38, 2.01, 6.86], [2.81, -0.0, 7.78], [11.21, -2.81, 7.87], [4.8, -7.11, 8.81], [0.81, -9.72, 8.8], [3.53, 1.51, 9.94], [2.08, -7.12, 9.93], [0.0, 0.0, 10.92], [2.81, -8.41, 10.92], [1.51, -9.13, 11.92], [4.1, -7.7, 11.92], [4.1, 0.72, 13.06], [1.51, -6.33, 13.06], [0.0, -8.41, 14.06], [2.8, 0.0, 14.06], [2.09, -9.92, 15.06], [3.52, -6.9, 15.06], [0.72, -6.9, 16.2], [4.89, 1.3, 16.2], [2.8, -8.41, 17.2], [0.0, -11.22, 17.2], [4.31, -6.33, 18.2], [1.3, -10.5, 18.2], [1.3, -7.7, 19.34], [4.31, 2.09, 19.34], [2.83, 0.02, 20.32], [11.21, -2.8, 20.33], [4.87, -7.14, 21.33], [0.76, -9.68, 21.33], [3.44, 1.44, 22.7], [2.05, -7.06, 22.55], [0.01, -11.18, 23.39], [2.74, -8.37, 23.56], [1.41, -8.95, 24.61], [4.01, -7.62, 24.54], [6.82, -2.01, 6.86], [9.99, -3.6, 6.86], [8.41, -5.61, 7.78], [5.61, -2.81, 7.87], [10.4, -1.5, 8.81], [6.42, -4.12, 8.8], [9.14, -4.1, 9.94], [7.68, -1.51, 9.93], [5.61, -5.61, 10.92], [8.41, -2.81, 10.92], [7.12, -3.52, 11.92], [9.71, -2.09, 11.92], [9.71, -4.89, 13.06], [7.12, -0.72, 13.06], [5.61, -2.8, 14.06], [8.41, -5.61, 14.06], [7.7, -4.31, 15.06], [9.13, -1.3, 15.06], [6.33, -1.3, 16.2], [10.5, -4.31, 16.2], [8.41, -2.8, 17.2], [5.61, -5.61, 17.2], [9.92, -0.72, 18.2], [6.9, -4.89, 18.2], [6.9, -2.09, 19.34], [9.92, -3.52, 19.34], [8.42, -5.59, 20.25], [5.61, -2.81, 20.33], [10.53, -1.48, 21.33], [6.36, -4.09, 21.31], [9.23, -4.09, 22.32], [7.72, -1.5, 22.55], [5.64, -5.64, 23.41], [8.49, -2.88, 23.41], [7.31, -3.78, 24.34], [9.89, -2.32, 24.4], [6.82, -7.62, 6.86], [9.99, 2.01, 6.86], [8.41, -0.0, 7.78], [5.61, 2.8, 7.87], [10.4, 4.11, 8.81], [6.42, 1.49, 8.8], [9.14, 1.51, 9.94], [7.68, -7.12, 9.93], [5.61, 0.0, 10.92], [8.41, 2.8, 10.92], [7.12, 2.09, 11.92], [9.71, 3.52, 11.92], [9.71, 0.72, 13.06], [7.12, -6.33, 13.06], [5.61, -8.41, 14.06], [8.41, 0.0, 14.06], [7.7, 1.3, 15.06], [9.13, 4.31, 15.06], [6.33, -6.9, 16.2], [10.5, 1.3, 16.2], [8.41, 2.8, 17.2], [5.61, 0.0, 17.2], [9.92, 4.89, 18.2], [6.9, 0.72, 18.2], [6.9, -7.7, 19.34], [9.92, 2.09, 19.34], [8.4, -0.02, 20.32], [5.61, 2.8, 20.33], [10.48, 4.06, 21.35], [6.32, 1.52, 21.37], [9.15, 1.47, 22.51], [7.72, -7.03, 22.39], [5.67, -0.0, 23.56], [8.41, 2.86, 23.36], [7.08, 2.28, 24.4], [9.61, 3.54, 24.48], [6.61, -7.87, 46.9], [3.83, -5.57, 46.34], [2.17, -8.51, 45.94], [4.66, 1.92, 44.64], [3.67, -1.46, 43.63], [4.64, -4.77, 43.08], [2.62, -5.97, 41.54], [3.64, -9.28, 40.9], [6.36, -6.99, 40.27], [0.91, -8.18, 38.75], [3.64, -5.88, 38.12], [4.65, 2.02, 37.48], [2.62, 0.83, 35.97], [3.64, -2.48, 35.34], [2.62, -5.8, 34.7], [4.65, -6.99, 33.19], [3.64, 0.92, 32.56], [0.91, -8.01, 31.92], [2.66, -3.52, 30.34], [3.45, -6.86, 29.8], [2.4, 0.85, 28.43], [5.28, 0.04, 27.24], [3.42, -2.93, 26.88], [4.9, -6.17, 26.8], [2.87, -2.26, 46.9], [0.09, 0.04, 46.34], [9.65, 2.71, 45.94], [0.92, -3.68, 44.64], [11.14, -1.46, 43.63], [0.9, -10.38, 43.08], [10.1, -5.97, 41.54], [11.12, 1.93, 40.9], [2.62, -1.38, 40.27], [8.39, 3.04, 38.75], [11.12, 5.33, 38.12], [0.91, -3.59, 37.48], [10.1, 0.83, 35.97], [11.12, -2.48, 35.34], [10.1, -5.8, 34.7], [0.91, -1.38, 33.19], [11.12, 0.92, 32.56], [8.39, 3.21, 31.92], [10.11, -3.49, 30.29], [11.08, 4.44, 29.98], [10.15, 1.18, 29.18], [0.98, -5.41, 27.55], [10.94, -2.87, 26.76], [0.75, -0.66, 26.76], [10.35, -2.26, 46.9], [7.57, 0.04, 46.34], [5.91, -2.9, 45.94], [8.4, -3.68, 44.64], [7.4, -7.07, 43.63], [8.38, 0.83, 43.08], [6.36, -0.36, 41.54], [7.38, -3.67, 40.9], [10.1, -1.38, 40.27], [4.65, -2.57, 38.75], [7.38, -0.27, 38.12], [8.39, -3.59, 37.48], [6.36, -4.78, 35.97], [7.38, 3.13, 35.34], [6.36, -0.19, 34.7], [8.39, -1.38, 33.19], [7.38, -4.69, 32.56], [4.65, -2.4, 31.92], [6.35, 2.11, 30.29], [7.42, -1.15, 29.73], [6.29, -4.66, 28.72], [8.82, -5.43, 27.66], [7.67, 2.59, 26.98], [7.88, -0.8, 26.29]], "relaxed_positions_A": [[1.21, -2.01, 6.86], [4.38, -3.6, 6.86], [2.81, -5.61, 7.78], [11.21, 2.8, 7.87], [4.8, -1.5, 8.81], [0.81, -4.12, 8.8], [3.53, -4.1, 9.94], [2.08, -1.51, 9.93], [0.0, -5.61, 10.92], [2.81, -2.81, 10.92], [1.51, -3.52, 11.92], [4.1, -2.09, 11.92], [4.1, -4.89, 13.06], [1.51, -0.72, 13.06], [0.0, -2.8, 14.06], [2.8, -5.61, 14.06], [2.09, -4.31, 15.06], [3.52, -1.3, 15.06], [0.72, -1.3, 16.2], [4.89, -4.31, 16.2], [2.8, -2.8, 17.2], [0.0, -5.61, 17.2], [4.31, -0.72, 18.2], [1.3, -4.89, 18.2], [1.3, -2.09, 19.34], [4.31, -3.52, 19.34], [2.77, -5.63, 20.34], [-0.0, -2.81, 20.34], [4.93, -1.51, 21.38], [0.71, -4.09, 21.37], [3.66, -4.06, 22.31], [1.99, -1.51, 22.44], [11.1, 0.0, 23.59], [2.84, -2.83, 23.31], [1.73, -3.69, 24.37], [4.05, -2.12, 24.42], [1.21, -7.62, 6.86], [4.38, 2.01, 6.86], [2.81, -0.0, 7.78], [11.21, -2.81, 7.87], [4.8, -7.11, 8.81], [0.81, -9.72, 8.8], [3.53, 1.51, 9.94], [2.08, -7.12, 9.93], [0.0, 0.0, 10.92], [2.81, -8.41, 10.92], [1.51, -9.13, 11.92], [4.1, -7.7, 11.92], [4.1, 0.72, 13.06], [1.51, -6.33, 13.06], [0.0, -8.41, 14.06], [2.8, 0.0, 14.06], [2.09, -9.92, 15.06], [3.52, -6.9, 15.06], [0.72, -6.9, 16.2], [4.89, 1.3, 16.2], [2.8, -8.41, 17.2], [0.0, -11.22, 17.2], [4.31, -6.33, 18.2], [1.3, -10.5, 18.2], [1.3, -7.7, 19.34], [4.31, 2.09, 19.34], [2.84, 0.03, 20.37], [11.22, -2.8, 20.34], [4.83, -7.14, 21.32], [0.75, -9.69, 21.33], [3.54, 1.5, 22.58], [2.0, -7.07, 22.52], [-0.04, -11.17, 23.42], [2.82, -8.35, 23.49], [1.6, -9.01, 24.61], [4.08, -7.55, 24.42], [6.82, -2.01, 6.86], [9.99, -3.6, 6.86], [8.41, -5.61, 7.78], [5.61, -2.81, 7.87], [10.4, -1.5, 8.81], [6.42, -4.12, 8.8], [9.14, -4.1, 9.94], [7.68, -1.51, 9.93], [5.61, -5.61, 10.92], [8.41, -2.81, 10.92], [7.12, -3.52, 11.92], [9.71, -2.09, 11.92], [9.71, -4.89, 13.06], [7.12, -0.72, 13.06], [5.61, -2.8, 14.06], [8.41, -5.61, 14.06], [7.7, -4.31, 15.06], [9.13, -1.3, 15.06], [6.33, -1.3, 16.2], [10.5, -4.31, 16.2], [8.41, -2.8, 17.2], [5.61, -5.61, 17.2], [9.92, -0.72, 18.2], [6.9, -4.89, 18.2], [6.9, -2.09, 19.34], [9.92, -3.52, 19.34], [8.42, -5.59, 20.26], [5.61, -2.8, 20.34], [10.53, -1.49, 21.34], [6.36, -4.09, 21.3], [9.18, -4.1, 22.29], [7.83, -1.48, 22.62], [5.66, -5.59, 23.41], [8.56, -2.9, 23.46], [7.33, -3.77, 24.37], [10.05, -2.54, 24.39], [6.82, -7.62, 6.86], [9.99, 2.01, 6.86], [8.41, -0.0, 7.78], [5.61, 2.8, 7.87], [10.4, 4.11, 8.81], [6.42, 1.49, 8.8], [9.14, 1.51, 9.94], [7.68, -7.12, 9.93], [5.61, 0.0, 10.92], [8.41, 2.8, 10.92], [7.12, 2.09, 11.92], [9.71, 3.52, 11.92], [9.71, 0.72, 13.06], [7.12, -6.33, 13.06], [5.61, -8.41, 14.06], [8.41, 0.0, 14.06], [7.7, 1.3, 15.06], [9.13, 4.31, 15.06], [6.33, -6.9, 16.2], [10.5, 1.3, 16.2], [8.41, 2.8, 17.2], [5.61, 0.0, 17.2], [9.92, 4.89, 18.2], [6.9, 0.72, 18.2], [6.9, -7.7, 19.34], [9.92, 2.09, 19.34], [8.4, -0.04, 20.35], [5.61, 2.81, 20.34], [10.46, 4.07, 21.34], [6.32, 1.53, 21.37], [9.12, 1.46, 22.47], [7.57, -7.1, 22.21], [5.7, -0.04, 23.63], [8.28, 2.84, 23.25], [6.98, 2.29, 24.33], [9.41, 3.62, 24.35], [6.77, -7.69, 46.88], [3.99, -5.39, 46.32], [2.33, -8.33, 45.92], [4.82, 2.1, 44.63], [3.82, -1.28, 43.61], [4.79, -4.59, 43.06], [2.78, -5.79, 41.52], [3.79, -9.1, 40.88], [6.52, -6.81, 40.25], [1.07, -8.0, 38.74], [3.8, -5.7, 38.1], [4.81, 2.2, 37.47], [2.78, 1.01, 35.96], [3.79, -2.3, 35.32], [2.78, -5.62, 34.69], [4.81, -6.81, 33.18], [3.8, 1.1, 32.54], [1.07, -7.83, 31.91], [2.74, -3.35, 30.44], [3.66, -6.68, 29.81], [2.89, 1.23, 29.01], [5.17, 0.3, 27.43], [3.4, -2.73, 26.95], [5.03, -5.97, 26.8], [3.03, -2.08, 46.88], [0.25, 0.22, 46.32], [9.81, 2.89, 45.92], [1.08, -3.5, 44.63], [11.3, -1.28, 43.61], [1.05, -10.2, 43.06], [10.26, -5.79, 41.52], [11.27, 2.11, 40.88], [2.78, -1.2, 40.25], [8.55, 3.22, 38.74], [11.28, 5.51, 38.1], [1.07, -3.41, 37.47], [10.26, 1.01, 35.96], [11.27, -2.3, 35.32], [10.26, -5.62, 34.69], [1.07, -1.2, 33.18], [11.28, 1.1, 32.54], [8.55, 3.39, 31.91], [10.27, -3.33, 30.29], [11.33, 4.63, 29.9], [10.26, 1.3, 29.18], [1.1, -5.36, 27.62], [11.3, -2.96, 26.78], [0.46, -0.85, 26.63], [10.51, -2.08, 46.88], [7.73, 0.22, 46.32], [6.07, -2.72, 45.92], [8.56, -3.5, 44.63], [7.56, -6.89, 43.61], [8.53, 1.01, 43.06], [6.52, -0.18, 41.52], [7.53, -3.49, 40.88], [10.26, -1.2, 40.25], [4.81, -2.39, 38.74], [7.54, -0.09, 38.1], [8.55, -3.41, 37.47], [6.52, -4.6, 35.96], [7.53, 3.31, 35.32], [6.52, -0.01, 34.69], [8.55, -1.2, 33.18], [7.54, -4.51, 32.54], [4.81, -2.22, 31.91], [6.51, 2.28, 30.32], [7.54, -1.02, 29.61], [6.34, -4.44, 28.73], [9.01, -5.37, 27.61], [7.8, 2.71, 26.87], [8.06, -0.66, 26.24]], "largest_force_eV_per_A": 0.074}, "notes_on_the_results": {"warnings": ["The slab of BaTe₂ carries a field, by which its levels are put 0.40 eV higher at the interface than in its middle. The values are less sure for that.", "Alone, the slab of BaTe₂ has states deep in its gap, as a face that isn't fully reconstructed does. Its bare levels, the dipole and the work may therefore be far from a real surface's, and so may the line-up where the crystals hardly bond.", "The joined cell has next to no gap in r²SCAN, so the offsets depend on how the states there are filled.", "Alone, the slab of BaTe₂ has rearranged, moving an atom of Te by 1.2 Å, much as in the joined cell. Its bare levels are that slab's, and the work is measured against it.", "The comparison with measurements was made on an earlier build than this pair's runs, and wasn't repeated on theirs."], "why_null": "Values of bare_ionisation_energy_eV and bare_electron_affinity_eV that aren't known to be sound are left out."}, "run_times": ["structure search with the learned potential PET-MAD and D3 (216 atoms): 475 s on 16 vCPUs (AMD EPYC).", "r²SCAN+rVV10 potentials and edges of a bulk crystal in our DFT code, 2 runs (6 to 12 atoms): 6 to 13 s each on 16 vCPUs (AMD EPYC, Intel Xeon).", "HSE06 band edges of a bulk crystal in our DFT code, 2 runs (6 to 12 atoms): 25 s each on 16 vCPUs (AMD EPYC, Intel Xeon).", "r²SCAN+rVV10 relaxation of a slab in our DFT code, 3 runs (72 to 216 atoms): 144 to 2,745 s each on 16 vCPUs (Intel Xeon).", "r²SCAN+rVV10 single point of a slab in our DFT code, 3 runs (72 to 216 atoms): 69 to 288 s each on 16 vCPUs (Intel Xeon).", "structure search with the learned potential PET-MAD and D3 (216 atoms): 514 s on 16 vCPUs (AMD EPYC).", "r²SCAN+rVV10 single point of a slab in our DFT code, 2 runs (216 atoms): 361 to 409 s each on 16 vCPUs (Intel Xeon).", "r²SCAN+rVV10 single point of a slab in our DFT code, 4 runs (72 to 144 atoms): 120 to 194 s each on 8 vCPUs (Intel Xeon).", "potentials and band edges of a bulk crystal in our DFT code, in r²SCAN+rVV10, 2 runs (6 to 12 atoms): 6 s each on 16 vCPUs (AMD EPYC, Intel Xeon).", "r²SCAN+rVV10 relaxation of a slab in our DFT code (216 atoms): 750 s on 32 vCPUs (AMD EPYC).", "r²SCAN+rVV10 relaxation of a slab in our DFT code, 2 runs (72 to 144 atoms): 126 to 127 s each on 16 vCPUs (AMD EPYC, Intel Xeon).", "HSE06 band edges of BaWO₄, at listed points and over the zone, in our DFT code (12 atoms): 16 s on 16 vCPUs (AMD EPYC).", "HSE06 band edges of BaTe₂, at listed points and over the zone, in our DFT code (6 atoms): 19 s on 16 vCPUs (AMD EPYC)."]}